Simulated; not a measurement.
{"title": "Ordered monolayers of R–SO₃H (R = butyl) on bare β-Ga₂O₃(010), rebuilt into ridges", "method": "Plane-wave PAW DFT in VASP 6.6.1, at 0 K with no vibrations. rev-vdW-DF2 relaxed the structures, and r²SCAN+rVV10, optB88-vdW and BEEF-vdW are single points on those. The three vdW-DFs use VASP's recommended PAW datasets at 500 eV, and r²SCAN+rVV10 harder ones at 600 eV. The single points have real-space projectors, a dipole correction and on a metal a finer mesh of k-points than the relaxations. Smearing is Gaussian, of 0.15 eV on a metal and otherwise 0.03, and energies are extrapolated to none. At each density, rigid molecules with extended chains were packed from random starts, the learned potential PET-MAD-S with D3 relaxed and varied the best of those, and DFT relaxed the lowest few. The free molecule is the lowest of up to four conformers, with its chain extended. A second search on the potential began from the lowest arrangements of the heads and their protons that it had found with ethyl tails. Where a layer seemed to lie too high it had a further start, which was built from a like layer with another tail or on a like face, or came from a longer search on the potential.", "known_errors": "This kind of calculation missed our marks against measured monolayers, each of which was compared at its measured density, or else at the one with the lowest energy per molecule. For 33 layers the change of work function was off by 0.5 to 0.6 eV (69 to 87%, by the functional), mostly too negative, which is about as poor as guessing one value. Only 8 of those were measured from a clean face, and there rev-vdW-DF2 was off by 0.4 eV (56%). The tilts of 22 were off by 23° (109%), mostly too large. The thicknesses of 13 were off by 18%, and the densities of 18 by 19%, both mostly too small. The energies are unchecked. A second, harder search of 55 random layers found a packing over 0.1 eV lower for 3 of them, by up to 0.3 eV (16%). It moved their changes of work function, which depend strongly on the packing, by about 0.14 eV (12%) on average, and by up to 1.6 eV. Finer k-points moved 16 layers' energies by at most 0.02 eV (0.3% on average). The layer is a perfect crystal with at most three molecules in its cell, on a perfect face. So small a cell can space the heads unevenly, which overstates a layer's crowding. A real layer has disordered chains, domains and pinholes, and may rebuild the face, as thiolates do on Cu, Ag and Au by binding adatoms. The search started from the stated form of the head, with acidic protons free to move, so another form may be lower. No barrier to forming the layer, or to its falling apart, was calculated. The energies leave out the entropy that a gas loses on binding, and any solvent, so they don't by themselves say which density forms. ", "face": {"name": "bare β-Ga₂O₃(010), rebuilt into ridges", "made": "The slab was cut from the bulk crystal, with 6 planes, of which the lowest 2 are held. Its back is bare and relaxed. A wide search with a learned potential then found this form, in which a quarter of the top plane's Ga, each with two O, have moved on top of the rest, in rows, so that no Ga on that side has only three O. In rev-vdW-DF2, in our DFT code and a larger cell, it's 0.9 eV per nm² lower than the relaxed cut. It keeps the lattice constants of r²SCAN+rVV10, and was relaxed again in each layer's own cell.", "caveat": "A layer may bind the face as it was cut so much more strongly as to undo this form, which the search didn't try."}, "molecule": {"formula": "C₄H₁₀O₃S", "smiles": "OS(=O)(=O)CCCC", "R": "butyl"}, "equation": "R–SO₃H → RSO₃* + H*", "notation": "* marks what is on the face, and a negative energy is downhill from the clean face and the gas. The H* is on one of the face's anions. A tilt is from the face's normal, and the thickness runs from the clean face's highest atom to each molecule's highest, both other than H, and is averaged over the cell's molecules. The change of work function is that of the vacuum level over the face, against that under the slab. It leaves out band bending.", "layers": [{"molecules_per_nm²": 4.37, "area_per_molecule_Å²": 22.9, "molecules_in_the_cell": 3, "k_points": "2×3", "energy_of_the_equation_per_molecule_eV": {"rev-vdW-DF2": -2.5, "r²SCAN+rVV10": -2.89, "optB88-vdW": -2.8, "BEEF-vdW": -2.02}, "energy_per_area_in_rev-vdW-DF2_eV_per_nm²": -10.9, "change_of_work_function_eV": {"rev-vdW-DF2": -2.19, "r²SCAN+rVV10": -2.22, "optB88-vdW": -2.19, "BEEF-vdW": -2.14}, "tilt_of_each_tail_degrees": [16, 18, 20], "thickness_Å": 5.8, "gauche_bonds_within_the_cell's_tails": 0, "each_molecule's_bonds_to_the_face_Å": ["O–Ga 1.96, O–Ga 2.20", "O–Ga 2.12, O–Ga 2.19, O–Ga 2.29", "O–Ga 2.03, O–Ga 2.18"], "packings_relaxed_with_the_potential": 479, "DFT's_other_packings_above_it_eV_per_molecule": [0.03, 0.04, 0.08]}, {"molecules_per_nm²": 2.91, "area_per_molecule_Å²": 34.4, "molecules_in_the_cell": 2, "k_points": "2×3", "energy_of_the_equation_per_molecule_eV": {"rev-vdW-DF2": -3.02, "r²SCAN+rVV10": -3.5, "optB88-vdW": -3.34, "BEEF-vdW": -2.56}, "energy_per_area_in_rev-vdW-DF2_eV_per_nm²": -8.8, "change_of_work_function_eV": {"rev-vdW-DF2": -2.71, "r²SCAN+rVV10": -2.78, "optB88-vdW": -2.72, "BEEF-vdW": -2.68}, "tilt_of_each_tail_degrees": [54, 72], "thickness_Å": 3.5, "gauche_bonds_within_the_cell's_tails": 0, "each_molecule's_bonds_to_the_face_Å": ["O–Ga 2.11, O–Ga 2.25", "O–Ga 2.13, O–Ga 2.21"], "packings_relaxed_with_the_potential": 479, "DFT's_other_packings_above_it_eV_per_molecule": [0.06, 0.15]}, {"molecules_per_nm²": 1.46, "area_per_molecule_Å²": 68.7, "molecules_in_the_cell": 1, "k_points": "2×3", "energy_of_the_equation_per_molecule_eV": {"rev-vdW-DF2": -3.29, "r²SCAN+rVV10": -3.9, "optB88-vdW": -3.59, "BEEF-vdW": -2.66}, "energy_per_area_in_rev-vdW-DF2_eV_per_nm²": -4.8, "change_of_work_function_eV": {"rev-vdW-DF2": -2.16, "r²SCAN+rVV10": -2.23, "optB88-vdW": -2.17, "BEEF-vdW": -2.15}, "tilt_of_each_tail_degrees": [70], "thickness_Å": 2.3, "gauche_bonds_within_the_cell's_tails": 0, "each_molecule's_bonds_to_the_face_Å": ["O–Ga 2.08, O–Ga 2.08, O–Ga 2.29"], "packings_relaxed_with_the_potential": 236, "DFT's_other_packings_above_it_eV_per_molecule": [0.04, 0.07, 0.13]}], "between_the_densities": {"molecules_per_nm²_with_the_lowest_energy_per_molecule": {"rev-vdW-DF2": 1.46, "r²SCAN+rVV10": 1.46, "optB88-vdW": 1.46, "BEEF-vdW": 1.46}, "one_density_is_within_0.05_eV_of_the_lowest_in_every_method": true, "energy_of_each_added_molecule_eV": {"from 1.46 to 2.91 per nm²": {"rev-vdW-DF2": -2.8, "r²SCAN+rVV10": -3.1, "optB88-vdW": -3.1, "BEEF-vdW": -2.5}, "from 2.91 to 4.37 per nm²": {"rev-vdW-DF2": -1.5, "r²SCAN+rVV10": -1.7, "optB88-vdW": -1.7, "BEEF-vdW": -0.9}}, "note": "An added molecule's energy is a small difference between two layers, which magnifies their errors several times."}, "structure_of_one_layer": {"molecules_per_nm²": 4.37, "cell_Å": [[2.884, 11.854, 0.0], [-5.797, 0.0, 0.0], [0.0, 0.0, 36.0]], "atoms_Å": ["Ga -2.88 7.38 1.37 held", "Ga -0.05 4.48 1.37 held", "Ga 1.46 10.06 1.40 held", "Ga -4.38 1.80 1.40 held", "O -1.26 7.88 1.00 held", "O -1.66 3.98 1.00 held", "O 1.37 8.22 1.04 held", "O -4.30 3.64 1.04 held", "O -4.34 0.07 1.01 held", "O 1.42 11.79 1.01 held", "Ga -1.46 0.98 2.49 held", "Ga -1.47 10.88 2.49 held", "Ga -2.79 4.06 2.47 held", "Ga -0.13 7.80 2.47 held", "O 0.07 2.01 2.72 held", "O -2.99 9.85 2.72 held", "O -2.98 2.07 2.68 held", "O 0.05 9.79 2.68 held", "O 0.10 5.85 2.57 held", "O -3.03 6.01 2.57 held", "Ga -2.94 6.93 4.23", "Ga 0.02 4.93 4.21", "Ga 1.56 9.96 4.28", "Ga -4.46 1.89 4.21", "O -1.31 7.77 4.10", "O -1.62 4.11 4.10", "O 1.29 7.96 4.16", "O -4.21 3.90 4.14", "O -1.43 11.81 4.16", "O -1.48 0.03 4.14", "Ga -1.46 1.02 5.72", "Ga -1.42 10.80 5.74", "Ga -2.77 4.07 5.64", "Ga -0.18 7.82 5.64", "O 0.10 2.02 5.70", "O -3.02 2.10 5.63", "O 0.15 9.75 5.70", "O 0.08 5.92 5.77", "O -2.97 5.98 5.82", "Ga -2.86 6.91 7.45", "Ga -0.03 4.91 7.33", "Ga 1.63 9.98 7.31", "Ga -4.38 1.89 7.08", "O -1.27 7.84 7.23", "O -1.59 3.94 7.19", "O -1.46 11.87 7.24", "Ga -2.80 3.73 8.71", "Ga -2.94 0.02 8.62", "Ga -1.71 5.89 10.36", "Ga -0.14 8.18 8.78", "O -4.30 3.85 7.29", "O 0.06 6.03 8.90", "O -2.98 5.70 8.90", "O 1.44 8.03 7.51", "O -3.00 9.84 5.77", "O -1.53 0.01 7.23", "O -3.22 1.90 8.59", "O -1.39 3.99 10.06", "O 0.22 10.01 8.67", "O -1.67 7.80 9.92", "O -0.61 8.86 12.36", "S 0.20 7.74 11.94", "O 0.97 7.96 10.66", "O -0.54 6.42 11.85", "C 1.38 7.47 13.25", "C 0.70 6.98 14.52", "C 1.71 6.91 15.68", "C 1.08 6.32 16.94", "H 1.85 8.46 13.39", "H 2.13 6.76 12.88", "H -0.13 7.66 14.80", "H 0.27 5.98 14.33", "H 2.11 7.91 15.88", "H 2.57 6.29 15.37", "H 0.23 6.94 17.28", "H 1.81 6.27 17.77", "H 0.71 5.30 16.76", "O 4.27 11.85 10.14", "S 2.91 11.23 10.08", "O 2.89 10.11 9.09", "O 1.83 12.22 9.88", "C 2.64 10.55 11.70", "C 3.05 11.53 12.80", "C 2.66 11.00 14.19", "C 3.12 11.93 15.31", "H 3.24 9.63 11.76", "H 1.56 10.31 11.72", "H 4.14 11.67 12.76", "H 2.58 12.52 12.63", "H 3.11 10.00 14.33", "H 1.56 10.86 14.23", "H 4.22 12.00 15.34", "H 2.78 11.57 16.30", "H 2.72 12.95 15.17", "O -4.26 3.72 10.31", "S -3.86 3.97 11.74", "O -4.99 4.06 12.63", "O -3.02 5.23 11.77", "C -2.86 2.57 12.27", "C -2.84 2.43 13.79", "C -2.04 3.51 14.52", "C -2.18 3.38 16.04", "H -1.86 2.71 11.83", "H -3.35 1.72 11.77", "H -3.88 2.41 14.16", "H -2.41 1.43 14.01", "H -2.39 4.50 14.20", "H -0.99 3.45 14.22", "H -3.23 3.49 16.35", "H -1.59 4.15 16.56", "H -1.83 2.39 16.39", "H 0.97 5.87 9.27", "H -0.46 3.66 10.04", "H -2.43 8.43 9.82"]}, "run_times": ["rev-vdW-DF2 relaxation of a molecule in VASP, with the learned potential PET-MAD-S choosing the steps, 3 runs (18 atoms): 219 to 421 s each on 32 vCPUs (AMD EPYC, Intel Xeon).", "single points of a molecule in VASP, in rev-vdW-DF2, optB88-vdW, BEEF-vdW (18 atoms): 311 s on 32 vCPUs (AMD EPYC).", "single points of a molecule in VASP, in r²SCAN+rVV10 (18 atoms): 372 s on 32 vCPUs (AMD EPYC).", "search over packings with the learned potential PET-MAD-S and D3, 36 runs (84 to 114 atoms): 517 to 1,910 s each on 32 vCPUs (AMD EPYC, Intel Xeon).", "rev-vdW-DF2 relaxation in VASP, with the learned potential PET-MAD-S choosing the steps, 15 runs (60 to 114 atoms): 444 to 1,152 s each on 32 vCPUs (AMD EPYC, Intel Xeon).", "single points in VASP, in rev-vdW-DF2, optB88-vdW, BEEF-vdW, 4 runs (60 to 114 atoms): 728 to 1,488 s each on 32 vCPUs (Intel Xeon).", "single points in VASP, in r²SCAN+rVV10, 4 runs (60 to 114 atoms): 2,168 to 4,337 s each on 32 vCPUs (AMD EPYC, Intel Xeon).", "single points in VASP, in rev-vdW-DF2, with spin, 3 runs (78 to 114 atoms): 410 to 785 s each on 32 vCPUs (AMD EPYC).", "search over packings with the learned potential PET-MAD-S and D3, 18 runs (72 to 78 atoms): 237 to 519 s each on 16 vCPUs (AMD EPYC, Intel Xeon)."]}